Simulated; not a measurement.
{"series": "Reactions with Zn(C2H5)2 in the gas: exchange of ligands, by its Zn–C2H5, at a precursor's acac", "what_changes": "the precursor, which may be a fragment of one or the product of its earlier exchanges, and may never have been made", "about": "These values are gathered from the members' own records, and the series may have further members that aren't given here. A pair of members is compared in the methods that have both. The methods disagree on it if two put it in opposite orders, each by more than any stated margin, and it's otherwise too close to tell if one is within that margin. Signs are counted likewise. A percentage is null where the mean size is within the margin. Agreement between methods doesn't show that they're right.", "quantities": [{"quantity": "the reaction's enthalpy at 298 K, in kJ/mol", "methods_and_checks": ["Single points in def2-TZVPD in PySCF, on ωB97X-D3(BJ) structures (or in a few cases ωB97X-V's) that the learned potential OrbMol-v2 proposed, with harmonic thermal terms. Each is one reaction of free molecules in the gas, which was listed by rule, and the pair may react faster in another way. Against measurements on small molecules, ωB97M-V missed three of our five marks. Its reaction enthalpies are off by 7 kJ/mol on average (8%) in 27 cases with no transition metal, which passed, and by 20 (24%) in 14 with one, which missed. Its 16 rates of abstraction are off threefold on average, which passed. Its 12 other rates are off twentyfold, and their changes between like cases by 106%, which missed. The worst are its only two of transition metals: Ti(NMe2)4 with NH3 is ten million times too slow, for no known reason, and Fe(CO)4 with H2, which changes spin, 20,000 times too fast. Its 20 activation energies are off by 7 kJ/mol (42%), which missed. In that order CCSD(T), which lacks that Ti case, is off by 6%, 16%, elevenfold, eightfold and 21%. Four more cases have no calculated rate. Nearly all the rates are of silanes and germanes, and none is of Mo, W, Ru, Rh or Ir, nor of an exchange between centres, a silylation, an addition to an oxo or a transfer of O."], "members": [{"member": "Co(acac)2 + Zn(C2H5)2 → Co(C2H5)(acac) + Zn(C2H5)(acac) (acac is acetylacetonate, C5H7O2) (Co(acac)2 as a quartet) (Co(C2H5)(acac) as a quartet)", "note": "Its own record has doubts.", "ωB97M-V": 68.3, "PW6B95-D3(BJ)": 67.0, "PBE0-D3(BJ)": 65.7, "r²SCAN-D4": 60.7}, {"member": "Cu(P(CH3)3)(acac) + Zn(C2H5)2 → Cu(P(CH3)3)(C2H5) + Zn(C2H5)(acac) (acac is acetylacetonate, C5H7O2)", "note": "Its own record has doubts.", "ωB97M-V": 7.2, "PW6B95-D3(BJ)": 6.8, "PBE0-D3(BJ)": 7.5, "r²SCAN-D4": 10.3}, {"member": "Cu(acac)2 + Zn(C2H5)2 → Cu(C2H5)(acac) + Zn(C2H5)(acac) (acac is acetylacetonate, C5H7O2)", "note": "Its own record has doubts.", "ωB97M-V": 12.6, "PW6B95-D3(BJ)": 13.4, "PBE0-D3(BJ)": 13.2, "r²SCAN-D4": 10.4}, {"member": "Ir(acac)(CO)2 + Zn(C2H5)2 → Ir(C2H5)(CO)2 + Zn(C2H5)(acac) (acac is acetylacetonate, C5H7O2)", "note": "Its own record has doubts.", "ωB97M-V": 18.6, "PW6B95-D3(BJ)": 17.7, "PBE0-D3(BJ)": 19.2, "r²SCAN-D4": 23.3}, {"member": "Ir(acac)(cod) + Zn(C2H5)2 → Ir(C2H5)(cod) + Zn(C2H5)(acac) (acac is acetylacetonate, C5H7O2) (cod is 1,5-cyclooctadiene, C8H12)", "ωB97M-V": 41.6, "PW6B95-D3(BJ)": 36.2, "PBE0-D3(BJ)": 36.9, "r²SCAN-D4": 38.6}, {"member": "MoO2(acac)2 + Zn(C2H5)2 → MoO2(C2H5)(acac) + Zn(C2H5)(acac) (acac is acetylacetonate, C5H7O2)", "note": "Its own record has doubts.", "ωB97M-V": -28.5, "PW6B95-D3(BJ)": -28.5, "PBE0-D3(BJ)": -31.3, "r²SCAN-D4": -21.9}, {"member": "Ni(acac)2 + Zn(C2H5)2 → Ni(C2H5)(acac) + Zn(C2H5)(acac) (acac is acetylacetonate, C5H7O2) (Ni(acac)2 as a triplet)", "note": "Its own record has doubts.", "ωB97M-V": 30.2, "PW6B95-D3(BJ)": 24.9, "PBE0-D3(BJ)": 34.7, "r²SCAN-D4": 1.4}, {"member": "Pt(acac)2 + Zn(C2H5)2 → Pt(C2H5)(acac) + Zn(C2H5)(acac) (acac is acetylacetonate, C5H7O2)", "note": "Its own record has doubts.", "ωB97M-V": -29.0, "PW6B95-D3(BJ)": -30.4, "PBE0-D3(BJ)": -27.8, "r²SCAN-D4": -23.9}, {"member": "Rh(C2H4)2(acac) + Zn(C2H5)2 → Rh(C2H4)2(C2H5) + Zn(C2H5)(acac) (acac is acetylacetonate, C5H7O2)", "ωB97M-V": 10.4, "PW6B95-D3(BJ)": 7.7, "PBE0-D3(BJ)": 4.9, "r²SCAN-D4": 5.9}, {"member": "Rh(acac)(cod) + Zn(C2H5)2 → Rh(C2H5)(cod) + Zn(C2H5)(acac) (acac is acetylacetonate, C5H7O2) (cod is 1,5-cyclooctadiene, C8H12)", "note": "Its own record has doubts.", "ωB97M-V": 27.3, "PW6B95-D3(BJ)": 22.0, "PBE0-D3(BJ)": 22.9, "r²SCAN-D4": 25.6}], "agreement": {"margin": 4.0, "all methods": {"on_each_member's_sign": {"agree": 9, "disagree": 0, "too_close_to_tell": 1}, "on_each_pair's_order": {"agree": 34, "disagree": 5, "too_close_to_tell": 6}}, "PW6B95-D3(BJ) against ωB97M-V": {"on_each_member's_sign": {"agree": 10, "disagree": 0}, "on_each_pair's_order": {"agree": 41, "disagree": 0, "too_close_to_tell": 4}, "mean_difference": -2.19, "mean_absolute_difference_as_percent_of_the_mean_size": 8.6, "mean_absolute_difference_in_changes_between_members_as_percent_of_their_mean_size": 8.0}, "PBE0-D3(BJ) against ωB97M-V": {"on_each_member's_sign": {"agree": 10, "disagree": 0}, "on_each_pair's_order": {"agree": 39, "disagree": 0, "too_close_to_tell": 6}, "mean_difference": -1.28, "mean_absolute_difference_as_percent_of_the_mean_size": 9.9, "mean_absolute_difference_in_changes_between_members_as_percent_of_their_mean_size": 11.0}, "r²SCAN-D4 against ωB97M-V": {"on_each_member's_sign": {"agree": 9, "disagree": 0, "too_close_to_tell": 1}, "on_each_pair's_order": {"agree": 35, "disagree": 4, "too_close_to_tell": 6}, "mean_difference": -2.83, "mean_absolute_difference_as_percent_of_the_mean_size": 24.6, "mean_absolute_difference_in_changes_between_members_as_percent_of_their_mean_size": 30.7}}}, {"quantity": "the enthalpy of the fastest path's highest saddle over the free reactants at 298 K, in kJ/mol", "methods_and_checks": ["Single points in def2-TZVPD in PySCF, on ωB97X-D3(BJ) structures (or in a few cases ωB97X-V's) that the learned potential OrbMol-v2 proposed, with harmonic thermal terms. Each is one reaction of free molecules in the gas, which was listed by rule, and the pair may react faster in another way. Against measurements on small molecules, ωB97M-V missed three of our five marks. Its reaction enthalpies are off by 7 kJ/mol on average (8%) in 27 cases with no transition metal, which passed, and by 20 (24%) in 14 with one, which missed. Its 16 rates of abstraction are off threefold on average, which passed. Its 12 other rates are off twentyfold, and their changes between like cases by 106%, which missed. The worst are its only two of transition metals: Ti(NMe2)4 with NH3 is ten million times too slow, for no known reason, and Fe(CO)4 with H2, which changes spin, 20,000 times too fast. Its 20 activation energies are off by 7 kJ/mol (42%), which missed. In that order CCSD(T), which lacks that Ti case, is off by 6%, 16%, elevenfold, eightfold and 21%. Four more cases have no calculated rate. Nearly all the rates are of silanes and germanes, and none is of Mo, W, Ru, Rh or Ir, nor of an exchange between centres, a silylation, an addition to an oxo or a transfer of O."], "members": [{"member": "Cu(acac)2 + Zn(C2H5)2 → Cu(C2H5)(acac) + Zn(C2H5)(acac) (acac is acetylacetonate, C5H7O2)", "note": "Its own record has doubts.", "ωB97M-V": -25.5, "PW6B95-D3(BJ)": -24.1, "PBE0-D3(BJ)": -19.9, "r²SCAN-D4": -26.1}, {"member": "Pt(acac)2 + Zn(C2H5)2 → Pt(C2H5)(acac) + Zn(C2H5)(acac) (acac is acetylacetonate, C5H7O2)", "note": "Its own record has doubts.", "ωB97M-V": 74.8, "PW6B95-D3(BJ)": 77.1, "PBE0-D3(BJ)": 83.0, "r²SCAN-D4": 76.1}, {"member": "Rh(acac)(cod) + Zn(C2H5)2 → Rh(C2H5)(cod) + Zn(C2H5)(acac) (acac is acetylacetonate, C5H7O2) (cod is 1,5-cyclooctadiene, C8H12)", "note": "Its own record has doubts.", "ωB97M-V": 11.7, "PW6B95-D3(BJ)": 12.6, "PBE0-D3(BJ)": 14.6, "r²SCAN-D4": 6.2}], "agreement": {"margin": 4.0, "all methods": {"on_each_member's_sign": {"agree": 3, "disagree": 0}, "on_each_pair's_order": {"agree": 3, "disagree": 0}}, "PW6B95-D3(BJ) against ωB97M-V": {"on_each_member's_sign": {"agree": 3, "disagree": 0}, "on_each_pair's_order": {"agree": 3, "disagree": 0}, "mean_difference": 1.53, "mean_absolute_difference_as_percent_of_the_mean_size": 4.1, "mean_absolute_difference_in_changes_between_members_as_percent_of_their_mean_size": 1.4}, "PBE0-D3(BJ) against ωB97M-V": {"on_each_member's_sign": {"agree": 3, "disagree": 0}, "on_each_pair's_order": {"agree": 3, "disagree": 0}, "mean_difference": 5.57, "mean_absolute_difference_as_percent_of_the_mean_size": 14.9, "mean_absolute_difference_in_changes_between_members_as_percent_of_their_mean_size": 5.3}, "r²SCAN-D4 against ωB97M-V": {"on_each_member's_sign": {"agree": 3, "disagree": 0}, "on_each_pair's_order": {"agree": 3, "disagree": 0}, "mean_difference": -1.6, "mean_absolute_difference_as_percent_of_the_mean_size": 6.6, "mean_absolute_difference_in_changes_between_members_as_percent_of_their_mean_size": 6.8}}}]}